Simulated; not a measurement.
{"reaction": "AlH(CH3)2 + (CH3)3CNH2 → AlH((CH3)3CNH)(CH3) + CH4", "what": "Protolysis in the gas: the (CH3)3CNH of (CH3)3CNH2 takes the place of CH3 on Al, and that leaves with its H.", "about": "One reaction of two uncharged molecules in the gas. The first is a precursor for atomic layer or chemical vapour deposition, a fragment of one or the product of its earlier exchanges, and the other a co-reactant, etchant, by-product or radical that it may meet. Such reactions run where doses overlap, and are only analogues of those on a surface. The reaction was listed by rule, so the same pair may react faster in another way, and its molecules may never have been made. Each is taken as a monomer, though some, such as BH3 and many of Al's, dimerise. Formulas show which atoms are joined, and no multiple bonds.", "method": {"program": "PySCF 2.15.1, in Gaussian basis sets with density fitting. Elements beyond Kr have scalar-relativistic core potentials, and lighter ones no relativity.", "search": "The learned potential OrbMol-v2 searched each molecule's shapes, conformers and spins. It sought the path from random guesses with the bonds half made, and by drawing the free molecules together, and followed each saddle down on both sides. Isomers of one complex are taken to interconvert freely.", "structures": "The lowest few forms of each molecule and the lowest path's saddles were relaxed in ωB97X-D3(BJ), in def2-TZVP with def2-SVP on C and H. So were that path's intermediates, and the reactants' complex and the deepest one where the potential binds them by over 34 kJ/mol, in one whole spin. That functional also gave the harmonic vibrations (by finite differences), the dipoles, the Mayer bond orders and the Hirshfeld charges, whose free atoms are spherical, spin-restricted Hartree–Fock ones.", "energies": "Single points on those structures in def2-TZVPD, with no counterpoise correction. ωB97M-V is the main method, and each molecule has the spin that is lowest in it. Open shells are unrestricted, and so is a singlet saddle, pair's complex or molecule with a partly filled d shell, where ωB97X-D3(BJ) finds that lower. Those states were tested for stability only in that functional, from which the others start. The d⁰ molecules of Cr, Ru and Os were tested too, unless a doubt says otherwise, but are taken as open shells only where all four functionals prefer that by 8 kJ/mol or more, since exact exchange favours it. Other singlet molecules are restricted and untested. r²SCAN has no exact exchange, and usually puts barriers too low. Spin–orbit coupling is left out, but for the levels of free O, OH and halogen atoms, which are from separate first-order PBE0 runs in our DFT code.", "CCSD(T)": "On restricted Hartree–Fock orbitals with a frozen core, in def2-TZVPP, plus MP2's change on going to def2-QZVPP. It isn't extrapolated to a complete basis. Transition metals' outer s and p shells, and the d shells of Ga to Br and In to I, are correlated in these valence bases with no counterpoise correction, which overbinds their saddles and complexes (by up to 26 kJ/mol, or 39%, in a few tests in MP2).", "thermal_terms": "Ideal gases at 1 bar, of rigid rotors with unscaled harmonic vibrations, each in one conformer. The entropy of modes under about 100 cm⁻¹ is damped by Grimme's formula. All the methods share these terms.", "rates": "Transition-state theory from the free reactants over each saddle, with Eckart's tunnelling. That is in series with their meeting, as hard spheres 5 Å across, and with the products' parting, by detailed balance with such a meeting (or for a single product, with its falling apart at kT/h). They're forward rates, in the limit of high pressure, with any complex in a steady state. An error of 10 kJ/mol changes one eightfold at 300 °C. The shared entropies' error can be tenfold too, and isn't in the spread."}, "known_errors": ["Against measurements on small molecules, ωB97M-V missed three of our five marks. Its reaction enthalpies are off by 7 kJ/mol on average (8%) in 27 cases with no transition metal, which passed, and by 20 (24%) in 14 with one, which missed. Its 16 rates of abstraction are off threefold on average, which passed. Its 12 other rates are off twentyfold, and their changes between like cases by 106%, which missed. The worst are its only two of transition metals: Ti(NMe2)4 with NH3 is ten million times too slow, for no known reason, and Fe(CO)4 with H2, which changes spin, 20,000 times too fast. Its 20 activation energies are off by 7 kJ/mol (42%), which missed. In that order CCSD(T), which lacks that Ti case, is off by 6%, 16%, elevenfold, eightfold and 21%. Four more cases have no calculated rate. Nearly all the rates are of silanes and germanes, and none is of Mo, W, Ru, Rh or Ir, nor of an exchange between centres, a silylation, an addition to an oxo or a transfer of O.", "In 47 random cases with a rate, most of them small, a separate search from other random starts gave one over ten times higher in 1 (2%), by 300,000 times, and over ten times lower in 2.", "DFT refines only the potential's lowest saddle for a stage, unless that fails. "], "molecules": {"AlH(CH3)2": {"spin": "singlet", "reacting_bonds": ["Al–C 1.95 Å, order 1.06"], "charges_e": ["Al +0.55"], "dipole_D": 0.75, "symmetry_number": 2}, "(CH3)3CNH2": {"spin": "singlet", "reacting_bonds": ["H–N 1.02 Å, order 0.99"], "dipole_D": 1.29, "symmetry_number": 1}, "AlH((CH3)3CNH)(CH3)": {"spin": "singlet", "reacting_bonds": ["Al–N 1.78 Å, order 1.22"], "charges_e": ["Al +0.51"], "dipole_D": 1.26, "symmetry_number": 1}, "CH4": {"spin": "singlet", "reacting_bonds": ["H–C 1.10 Å, order 1.00"], "dipole_D": 0.0, "symmetry_number": 12}}, "reaction_enthalpy_at_298_K_kJ_mol": {"ωB97M-V": -99.3, "PW6B95-D3(BJ)": -102.5, "PBE0-D3(BJ)": -96.1, "r²SCAN-D4": -102.6, "CCSD(T)": -102.5, "range": "6.5 kJ/mol, 6% of their mean size", "signs": "agree"}, "of_which_zero_point_kJ_mol": 1.0, "reaction_entropy_at_298_K_J_mol_K": -45.3, "ωB97M-V_reaction_free_energy_at_1_bar_kJ_mol": {"100 °C": -82.4, "200 °C": -77.8, "300 °C": -73.1, "400 °C": -68.4}, "paths": [{"whole_spin": "singlet", "tries": 176, "path": "The lowest found. A lower one may exist.", "stages": [{"saddle_between": "the reactants' complex and the products' complex, by descents on the potential, whose saddle is like this one", "imaginary_mode_cm-1": "1534i", "enthalpy_over_the_free_reactants_at_298_K_kJ_mol": {"ωB97M-V": 12.6, "PW6B95-D3(BJ)": 10.2, "PBE0-D3(BJ)": -1.6, "r²SCAN-D4": -8.1, "CCSD(T)": 13.7, "range": "21.8 kJ/mol, 236% of their mean size", "signs": "differ"}, "of_which_zero_point_kJ_mol": -3.1, "entropy_at_298_K_J_mol_K": -183.9, "parting": ["Al–C 2.17 Å, order 0.59", "H–N 1.36 Å, order 0.36"], "forming": ["Al–N 1.91 Å, order 0.69", "H–C 1.42 Å, order 0.46"], "other_bonds_between_the_two": ["Al–H 1.80 Å, order 0.18"], "charge_on_the_first_reactants_atoms_e": -0.05, "structure_Å": "Al 0.00 0.00 0.00; C 1.58 1.12 0.24; H 2.10 0.92 1.19; H 1.33 2.20 0.23; H 2.32 0.96 -0.57; C -1.51 0.72 1.39; H -0.81 0.25 2.11; H -1.56 1.78 1.68; H -2.48 0.24 1.58; H 0.05 -1.59 0.11; C -2.87 -1.09 -1.45; H -3.55 -0.57 -0.75; H -2.22 -1.76 -0.87; H -3.48 -1.70 -2.13; C -2.04 -0.07 -2.25; C -2.98 0.89 -3.00; H -2.40 1.62 -3.58; H -3.63 0.34 -3.70; H -3.62 1.43 -2.29; C -1.14 -0.81 -3.25; H -0.52 -0.10 -3.82; H -1.74 -1.39 -3.98; H -0.47 -1.51 -2.72; N -1.21 0.70 -1.31; H -1.59 0.84 -0.02; H -0.90 1.57 -1.73"}], "lowest_complexes_found": [{"what": "the reactants' complex", "enthalpy_over_the_free_reactants_at_298_K_kJ_mol": {"ωB97M-V": -116.0, "PW6B95-D3(BJ)": -115.8, "PBE0-D3(BJ)": -119.0, "r²SCAN-D4": -119.0, "range": "3.2 kJ/mol, 3% of their mean size", "signs": "agree"}, "entropy_at_298_K_J_mol_K": -176.6, "parting": ["Al–C 1.98 Å, order 1.02", "H–N 1.02 Å, order 0.95"], "forming": ["Al–N 2.07 Å, order 0.49", "H–C 2.84 Å, order 0.00"], "charge_on_the_first_reactants_atoms_e": -0.33}]}], "rates": {"°C": [100, 200, 300, 400], "log10_rate_constant_cm3_per_molecule_and_s": {"ωB97M-V": [-17.3, -16.9, -16.7, -16.4], "PW6B95-D3(BJ)": [-17.0, -16.7, -16.5, -16.2], "PBE0-D3(BJ)": [-15.9, -15.8, -15.7, -15.6], "r²SCAN-D4": [-14.9, -15.0, -15.0, -15.0], "CCSD(T)": [-17.4, -17.1, -16.8, -16.5], "range": [2.5, 2.1, 1.8, 1.5]}, "ωB97M-V_log10_chance_per_collision": [-7.9, -7.6, -7.3, -7.1], "ωB97M-V_limited_at_300_°C_by": "a saddle", "ωB97M-V_tunnelling_factor_at_the_highest_saddle": [3.4, 2.2, 1.7, 1.5]}, "run_times": ["search over shapes, conformers and spins, with the learned potential OrbMol-v2, 4 runs (5 to 21 atoms): 9 to 73 s each on 4 vCPUs (AMD EPYC, Intel Xeon).", "ωB97X-D3(BJ) relaxations and vibrations, and single points in four functionals, in PySCF, 3 runs (5 to 16 atoms): 15 to 340 s each on 4 vCPUs (AMD EPYC).", "ωB97X-D3(BJ) relaxations and vibrations, and single points in four functionals, in PySCF (21 atoms): 1,451 s on 8 vCPUs (AMD EPYC).", "search for a reaction's path, with the learned potential OrbMol-v2, 2 runs (26 atoms): 995 to 1,012 s each on 16 vCPUs (AMD EPYC).", "ωB97X-D3(BJ) saddle search and vibrations, and single points in four functionals, in PySCF (26 atoms): 1,166 s on 8 vCPUs (AMD EPYC).", "ωB97X-D3(BJ) relaxation of a complex, its vibrations, and single points in four functionals, in PySCF (26 atoms): 1,578 s on 8 vCPUs (AMD EPYC).", "CCSD(T) in a triple-zeta basis, and MP2 in that and a quadruple-zeta one, in PySCF, 2 runs (21 to 26 atoms): 2,241 to 6,015 s each on 32 vCPUs (Intel Xeon).", "CCSD(T) in a triple-zeta basis, and MP2 in that and a quadruple-zeta one, in PySCF, 2 runs (5 to 10 atoms): 7 to 158 s each on 4 vCPUs (AMD EPYC).", "CCSD(T) in a triple-zeta basis, and MP2 in that and a quadruple-zeta one, in PySCF (16 atoms): 439 s on 16 vCPUs (AMD EPYC)."]}